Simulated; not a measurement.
{"material": "I-42d MgGeP₂(110) on R-3m CsICl₂(11-20)", "family": "junctions of semiconductors and insulators", "design": {"substrate": "CsICl2", "film": "MgGeP2", "fit": 1}, "method": "One abrupt interface between two stoichiometric slabs in vacuum, at 0 K, with the film strained to the substrate. Indices are on the axes of each space group's standard setting. Each crystal was relaxed beforehand in r²SCAN+rVV10 in VASP. The learned potential PET-MAD ranked its faces and endings, and with D3 chose the arrangement, and but for magnetic metals and some other magnets set the film's thinning and inner displacements and each slab's far face, which DFT holds as they are. r²SCAN+rVV10 in our DFT code (PAW, 480 eV, dipole correction) relaxed up to 6 Å on each side of the interface, and the same atoms of each slab alone, for up to three pairs of endings. The values are those of the pair with the highest work of separation less the cost of its two cuts, which is the potential's less what the bare slabs gain in DFT. Band edges are those of the unstrained bulk crystals in HSE06, plus any spin–orbit shift from r²SCAN in VASP, lined up by the atoms' potentials in each slab's middle, and followed to the interface along any field there.", "check_against_measurements": {"summary": "The valence offsets were compared with published measurements on 103 pairs, whatever face was measured, and the conduction offsets on 40, many of them derived from measured gaps. They were 0.91 and 0.93 eV off (root mean square). Half of the valence offsets were within 0.38 eV, but 19 missed by over 1 eV, and the worst by 3.9 eV. Sorted afterwards, those with a face that is said to be made neutral by a partly filled plane, or with a warning of a field, did no better than predicting no change, and those with a gap of over 6 eV were about 1.2 eV off. The work and the dipole are unchecked. About a fifth of the library was added after this comparison: most of its magnets, ordered alloys and semimetals, every crystal of over 24 atoms, and those with Pr, Nd or a noble gas.", "properties": {"valence offset": {"bar": "missed, with a mean error in a change of 0.92 eV, against a bar of 0.35 and 1.76 for predicting no change", "least_change_taken_as_resolved": "0.95 eV"}, "conduction offset": {"bar": "missed, with a mean error in a change of 0.70 eV, against a bar of 0.35 and 1.42 for predicting no change", "least_change_taken_as_resolved": "0.95 eV"}}}, "known_limit": "Our DFT code often warns that a k-mesh, which is shifted off Γ, lacks the crystal's symmetry. For 107 bulk crystals with that warning, the HSE06 gaps were within 0.1 eV of VASP's. Its effect on the slabs is untested.", "warnings": ["Nothing tests how far the two crystals would react in time, or whether this interface could be grown. Other faces, endings or oxygen contents can give very different values."], "caution": "Some of these results are doubtful; see the notes after them.", "substrate": {"formula": "CsICl2", "space_group": "R-3m", "lattice_lengths_A": [6.236, 6.236, 12.248], "face": "(11-20)", "cells_in_the_ending": 1, "outer_planes_before_relaxing": "CsICl₂, CsICl₂ at 3.1 Å", "on_the_relaxed_bare_face": "each element's outermost atom lies at a depth of 0.0 Å for I, 0.0 Å for Cl and 0.4 Å for Cs", "hse06_gap_eV": 3.21, "r2scan_rvv10_gap_without_spin_orbit_coupling_eV": 2.47, "spin_orbit_coupling_included": true, "bare_ionisation_energy_eV": 6.56, "bare_electron_affinity_eV": 3.35}, "film": {"formula": "MgGeP2", "space_group": "I-42d", "lattice_lengths_A": [5.746, 5.746, 10.588], "face": "(110)", "cells_in_the_ending": 1, "outer_planes_before_relaxing": "MgGeP₂, MgGeP₂ at 2.2 Å", "on_the_relaxed_bare_face": "each element's outermost atom lies at a depth of 0.0 Å for P, 0.7 Å for Mg and 0.8 Å for Ge", "note": "The lattice lengths are the unstrained crystal's, and the bare levels the strained film's.", "hse06_gap_eV": 2.09, "r2scan_rvv10_gap_without_spin_orbit_coupling_eV": 1.67, "spin_orbit_coupling_included": true, "bare_ionisation_energy_eV": 5.84, "bare_electron_affinity_eV": 3.76}, "fit": "3 cells of MgGeP₂(110) on 3 of CsICl₂(11-20), with [1-10] along [2-201], in 132.3 Å² and 180 atoms; the film is strained by +3.8% and −1.3% in the plane and −0.8% along its normal", "values": {"valence_offset_eV": 1.63, "conduction_offset_eV": 0.51, "work_of_separation_J_per_m2": 0.26, "shortest_distance_across_A": 2.54, "interface_dipole_eV": 0.92, "alignment": "staggered (type II), with the lower conduction edge in CsICl₂ and the higher valence edge in MgGeP₂"}, "standard_errors": {}, "definitions": {"valence_offset_eV": "The film's valence edge less the substrate's.", "conduction_offset_eV": "The film's conduction edge less the substrate's.", "work_of_separation_J_per_m2": "The energy to part the interface into two relaxed slabs, with the film still strained.", "shortest_distance_across_A": "The shortest distance between an atom of the substrate and one of the film.", "interface_dipole_eV": "How far joining raises the film's levels against the substrate's, from where a common vacuum level puts them."}, "search": ["the learned potential PET-MAD, with D3's dispersion, relaxed 32 placings, and has a work of separation of 0.30 J/m² for this one", "CsICl₂ ends, before relaxing and in one cell of its face, in CsICl₂, CsICl₂ at 3.1 Å", "MgGeP₂ ends, before relaxing and in one cell of its face, in MgGeP₂, MgGeP₂ at 2.2 Å"], "other_endings": [], "bonding": "shortest distance across 2.54 Å (Mg–Cl, the film's atom first); contacts within 1.17 times their covalent radii and 0.7 Å of both atoms' shortest: Mg–Cl 1.5 per nm² at 2.54–2.57 Å, P–Cs 2.3 per nm² at 3.60–3.80 Å", "structure": {"cell_A": [[-1.701, 8.101, 0.0], [-16.331, 0.0, 0.0], [0.0, 0.0, 50.4]], "symbols": "Cs I Cl Cl Cs I Cl Cl Cs I Cl Cl Cs I Cl Cl Cs I Cl Cl Cs I Cl Cl Cs I Cl Cl Cs I Cl Cl Cs I Cl Cl Cs I Cl Cl Cs I Cl Cl Cs I Cl Cl Cs I Cl Cl Cs I Cl Cl Cs I Cl Cl Cs I Cl Cl Cs I Cl Cl Cs I Cl Cl P Mg Ge P P Mg Ge P P Mg Ge P P Mg Ge P P Mg Ge P P Mg Ge P P Mg Ge P P Mg Ge P P Mg Ge P P Mg Ge P P Mg Ge P P Mg Ge P P Mg Ge P P Mg Ge P P Mg Ge P P Mg Ge P P Mg Ge P P Mg Ge P P Mg Ge P P Mg Ge P P Mg Ge P P Mg Ge P P Mg Ge P P Mg Ge P P Mg Ge P P Mg Ge P P Mg Ge P", "substrate_atoms": 72, "positions_from_the_learned_potential_A": [[-9.02, 4.05, 7.57], [-9.87, 8.1, 7.22], [-6.34, 1.79, 7.27], [-11.7, 6.3, 7.27], [-7.15, 8.1, 10.46], [-6.3, 4.05, 10.56], [-9.84, 5.76, 10.55], [-8.2, 2.34, 10.55], [-9.02, 4.05, 13.67], [-9.87, 8.1, 13.67], [-6.25, 1.69, 13.67], [-11.78, 6.41, 13.67], [-7.14, 8.1, 16.79], [-6.29, 4.05, 16.79], [-9.82, 5.74, 16.79], [-8.21, 2.36, 16.79], [-8.96, 3.99, 19.87], [-9.85, 8.02, 20.0], [-6.27, 1.63, 19.94], [-11.76, 6.3, 20.07], [-10.8, 0.1, 22.98], [-6.18, 3.9, 23.03], [-9.47, 5.62, 24.13], [-8.02, 2.15, 23.34], [-3.57, 4.05, 7.57], [-4.43, 8.1, 7.22], [-0.9, 1.79, 7.27], [-6.26, 6.3, 7.27], [-1.71, 8.1, 10.46], [-0.86, 4.05, 10.56], [-4.4, 5.76, 10.55], [-2.76, 2.34, 10.55], [-3.57, 4.05, 13.67], [-4.42, 8.1, 13.67], [-0.81, 1.69, 13.67], [-6.34, 6.41, 13.67], [-1.7, 8.1, 16.79], [-0.85, 4.05, 16.79], [-4.38, 5.74, 16.79], [-2.76, 2.36, 16.79], [-3.59, 4.1, 19.8], [-2.74, 0.09, 20.0], [-0.85, 1.83, 20.12], [-6.31, 6.46, 19.9], [-7.02, 7.99, 23.07], [-17.15, 4.15, 23.49], [-4.34, 5.68, 22.87], [-2.69, 2.4, 24.34], [-14.46, 4.05, 7.57], [-15.32, 8.1, 7.22], [-11.78, 1.79, 7.27], [-17.15, 6.3, 7.27], [-12.6, 8.1, 10.46], [-11.74, 4.05, 10.56], [-15.29, 5.76, 10.55], [-13.64, 2.34, 10.55], [-14.46, 4.05, 13.67], [-15.31, 8.1, 13.67], [-11.69, 1.69, 13.67], [-17.22, 6.41, 13.67], [-12.59, 8.1, 16.79], [-11.74, 4.05, 16.79], [-15.27, 5.74, 16.79], [-13.65, 2.36, 16.79], [-14.47, 4.09, 19.81], [-13.62, 0.04, 19.98], [-11.68, 1.72, 19.94], [-17.25, 6.46, 20.0], [-0.04, 0.05, 23.05], [-11.61, 4.09, 23.42], [-15.35, 5.8, 23.0], [-13.5, 2.56, 22.99], [-10.59, 3.14, 43.18], [-3.93, 2.79, 42.5], [-9.19, 1.66, 42.37], [-11.51, 7.53, 42.81], [-7.43, 2.09, 40.95], [-5.73, 0.22, 40.88], [-6.61, 4.31, 40.82], [-12.6, 0.5, 40.65], [-11.3, 7.24, 38.9], [-8.73, 1.58, 38.78], [-3.59, 2.96, 38.75], [-10.47, 3.45, 38.68], [-12.61, 0.75, 36.87], [-6.59, 4.28, 36.75], [-5.73, 0.25, 36.76], [-7.42, 1.84, 36.64], [-10.43, 3.19, 34.86], [-3.59, 2.93, 34.75], [-8.73, 1.6, 34.73], [-11.31, 7.5, 34.62], [-7.45, 2.1, 32.84], [-5.74, 0.23, 32.72], [-6.58, 4.3, 32.73], [-12.58, 0.49, 32.61], [-11.27, 7.23, 30.82], [-8.73, 1.59, 30.71], [-3.59, 2.93, 30.68], [-10.45, 3.45, 30.62], [-12.56, 0.73, 28.92], [-6.58, 4.3, 28.57], [-5.76, 0.22, 28.66], [-7.42, 1.86, 28.52], [-10.59, 3.06, 26.72], [-9.79, 5.61, 26.58], [-9.16, 1.32, 27.14], [-11.54, 7.47, 26.41], [-16.6, 5.84, 43.18], [-9.94, 5.49, 42.5], [-15.2, 4.36, 42.37], [-15.82, 2.13, 42.81], [-13.44, 4.79, 40.95], [-11.74, 2.92, 40.88], [-12.62, 7.01, 40.82], [-2.28, 3.2, 40.65], [-15.61, 1.84, 38.9], [-14.75, 4.28, 38.78], [-9.6, 5.66, 38.75], [-16.48, 6.15, 38.68], [-2.29, 3.45, 36.87], [-12.61, 6.98, 36.75], [-11.74, 2.95, 36.76], [-13.43, 4.54, 36.64], [-16.44, 5.89, 34.86], [-9.6, 5.63, 34.75], [-14.74, 4.3, 34.73], [-15.62, 2.1, 34.62], [-13.46, 4.8, 32.84], [-11.75, 2.93, 32.72], [-12.59, 7.0, 32.73], [-2.26, 3.19, 32.61], [-15.61, 1.82, 30.81], [-14.76, 4.27, 30.74], [-9.57, 5.64, 30.68], [-16.47, 6.13, 30.61], [-2.32, 3.44, 28.77], [-12.57, 6.97, 28.64], [-11.73, 2.95, 28.72], [-13.42, 4.54, 28.57], [-16.54, 5.77, 26.71], [-14.13, 0.17, 27.06], [-15.09, 4.01, 27.12], [-15.68, 2.02, 26.37], [-4.58, 0.44, 43.18], [-14.25, 0.09, 42.5], [-4.88, 7.06, 42.37], [-5.5, 4.83, 42.81], [-3.12, 7.49, 40.95], [-1.42, 5.62, 40.88], [-0.6, 1.61, 40.82], [-8.29, 5.9, 40.65], [-5.29, 4.54, 38.9], [-4.43, 6.98, 38.78], [-13.91, 0.26, 38.75], [-4.46, 0.75, 38.68], [-8.3, 6.15, 36.87], [-0.58, 1.58, 36.75], [-1.42, 5.65, 36.76], [-3.11, 7.24, 36.64], [-4.41, 0.49, 34.86], [-13.91, 0.23, 34.75], [-4.42, 7.0, 34.73], [-5.3, 4.8, 34.62], [-3.14, 7.5, 32.84], [-1.43, 5.63, 32.72], [-0.57, 1.6, 32.73], [-8.27, 5.89, 32.61], [-5.29, 4.53, 30.8], [-4.43, 6.99, 30.71], [-13.91, 0.23, 30.73], [-4.47, 0.73, 30.58], [-8.36, 6.12, 28.74], [-0.57, 1.62, 28.59], [-1.42, 5.63, 28.7], [-3.06, 7.28, 28.54], [-4.51, 0.4, 26.72], [-3.63, 2.91, 26.57], [-4.8, 6.72, 27.16], [-5.38, 4.78, 26.39]], "relaxed_positions_A": [[-9.02, 4.05, 7.57], [-9.87, 8.1, 7.22], [-6.34, 1.79, 7.27], [-11.7, 6.3, 7.27], [-7.15, 8.1, 10.46], [-6.3, 4.05, 10.56], [-9.84, 5.76, 10.55], [-8.2, 2.34, 10.55], [-9.02, 4.05, 13.67], [-9.87, 8.1, 13.67], [-6.25, 1.69, 13.67], [-11.78, 6.41, 13.67], [-7.14, 8.1, 16.79], [-6.29, 4.05, 16.79], [-9.82, 5.74, 16.79], [-8.21, 2.36, 16.79], [-8.98, 3.99, 20.01], [-9.85, 8.02, 19.96], [-6.26, 1.61, 19.9], [-11.78, 6.32, 20.0], [-10.86, 0.09, 23.0], [-6.2, 3.93, 22.95], [-9.52, 5.58, 24.05], [-8.06, 2.18, 23.12], [-3.57, 4.05, 7.57], [-4.43, 8.1, 7.22], [-0.9, 1.79, 7.27], [-6.26, 6.3, 7.27], [-1.71, 8.1, 10.46], [-0.86, 4.05, 10.56], [-4.4, 5.76, 10.55], [-2.76, 2.34, 10.55], [-3.57, 4.05, 13.67], [-4.42, 8.1, 13.67], [-0.81, 1.69, 13.67], [-6.34, 6.41, 13.67], [-1.7, 8.1, 16.79], [-0.85, 4.05, 16.79], [-4.38, 5.74, 16.79], [-2.76, 2.36, 16.79], [-3.57, 4.08, 19.89], [-2.74, 0.07, 19.97], [-0.83, 1.78, 20.06], [-6.32, 6.45, 19.87], [-7.07, 7.98, 23.12], [-17.21, 4.13, 23.44], [-4.37, 5.72, 22.85], [-2.75, 2.41, 24.27], [-14.46, 4.05, 7.57], [-15.32, 8.1, 7.22], [-11.78, 1.79, 7.27], [-17.15, 6.3, 7.27], [-12.6, 8.1, 10.46], [-11.74, 4.05, 10.56], [-15.29, 5.76, 10.55], [-13.64, 2.34, 10.55], [-14.46, 4.05, 13.67], [-15.31, 8.1, 13.67], [-11.69, 1.69, 13.67], [-17.22, 6.41, 13.67], [-12.59, 8.1, 16.79], [-11.74, 4.05, 16.79], [-15.27, 5.74, 16.79], [-13.65, 2.36, 16.79], [-14.49, 4.09, 19.89], [-13.62, 0.04, 19.93], [-11.68, 1.71, 19.89], [-17.26, 6.48, 19.94], [-0.07, 0.05, 23.15], [-11.65, 4.09, 23.38], [-15.39, 5.78, 22.94], [-13.54, 2.53, 22.91], [-10.57, 3.14, 43.15], [-3.91, 2.78, 42.48], [-9.17, 1.65, 42.35], [-11.49, 7.53, 42.79], [-7.41, 2.08, 40.93], [-5.71, 0.22, 40.86], [-6.59, 4.31, 40.8], [-12.58, 0.5, 40.62], [-11.28, 7.24, 38.87], [-8.72, 1.57, 38.75], [-3.58, 2.95, 38.72], [-10.46, 3.44, 38.65], [-12.6, 0.75, 36.85], [-6.58, 4.28, 36.72], [-5.71, 0.24, 36.74], [-7.4, 1.83, 36.61], [-10.41, 3.18, 34.83], [-3.57, 2.93, 34.72], [-8.72, 1.59, 34.71], [-11.29, 7.5, 34.6], [-7.44, 2.1, 32.81], [-5.73, 0.23, 32.69], [-6.56, 4.29, 32.71], [-12.56, 0.48, 32.58], [-11.25, 7.22, 30.79], [-8.72, 1.58, 30.69], [-3.57, 2.93, 30.66], [-10.44, 3.44, 30.59], [-12.54, 0.73, 28.89], [-6.55, 4.32, 28.56], [-5.74, 0.22, 28.65], [-7.39, 1.86, 28.49], [-10.57, 3.05, 26.7], [-9.77, 5.58, 26.6], [-9.13, 1.32, 27.11], [-11.5, 7.47, 26.36], [-16.58, 5.84, 43.15], [-9.92, 5.48, 42.48], [-15.19, 4.35, 42.35], [-15.8, 2.13, 42.79], [-13.42, 4.78, 40.93], [-11.72, 2.92, 40.86], [-12.6, 7.01, 40.8], [-2.26, 3.2, 40.62], [-15.59, 1.84, 38.87], [-14.73, 4.27, 38.75], [-9.59, 5.65, 38.72], [-16.47, 6.14, 38.65], [-2.28, 3.45, 36.85], [-12.59, 6.98, 36.72], [-11.72, 2.94, 36.74], [-13.41, 4.53, 36.61], [-16.42, 5.88, 34.83], [-9.58, 5.63, 34.72], [-14.73, 4.3, 34.71], [-15.6, 2.1, 34.6], [-13.45, 4.8, 32.81], [-11.74, 2.93, 32.69], [-12.57, 6.99, 32.71], [-2.24, 3.18, 32.58], [-15.59, 1.82, 30.78], [-14.74, 4.27, 30.7], [-9.56, 5.63, 30.66], [-16.46, 6.13, 30.58], [-2.31, 3.44, 28.75], [-12.54, 6.98, 28.61], [-11.72, 2.93, 28.69], [-13.4, 4.55, 28.52], [-16.52, 5.78, 26.69], [-14.11, 0.17, 27.06], [-15.07, 4.0, 27.07], [-15.68, 2.01, 26.33], [-4.56, 0.44, 43.15], [-14.23, 0.08, 42.48], [-4.86, 7.05, 42.35], [-5.48, 4.83, 42.79], [-3.1, 7.48, 40.93], [-1.4, 5.62, 40.86], [-0.58, 1.61, 40.8], [-8.28, 5.9, 40.62], [-5.27, 4.54, 38.87], [-4.41, 6.97, 38.75], [-13.9, 0.25, 38.72], [-4.45, 0.74, 38.65], [-8.29, 6.15, 36.85], [-0.57, 1.58, 36.72], [-1.4, 5.64, 36.74], [-3.09, 7.23, 36.61], [-4.4, 0.48, 34.83], [-13.89, 0.23, 34.72], [-4.41, 7.0, 34.71], [-5.28, 4.8, 34.6], [-3.13, 7.5, 32.81], [-1.42, 5.63, 32.69], [-0.55, 1.59, 32.71], [-8.25, 5.88, 32.58], [-5.27, 4.52, 30.77], [-4.41, 6.98, 30.68], [-13.89, 0.23, 30.71], [-4.45, 0.72, 30.55], [-8.34, 6.12, 28.72], [-0.55, 1.64, 28.58], [-1.41, 5.63, 28.67], [-3.05, 7.29, 28.49], [-4.51, 0.39, 26.69], [-3.64, 2.92, 26.6], [-4.78, 6.72, 27.11], [-5.42, 4.78, 26.33]], "largest_force_eV_per_A": 0.025}, "notes_on_the_results": {"warnings": ["The joined cell has rearranged, moving an atom of Cl in CsICl₂ by 1.3 Å, and another search could end elsewhere."]}, "run_times": ["structure search with the learned potential PET-MAD and D3 (180 atoms): 490 s on 16 vCPUs (AMD EPYC).", "r²SCAN+rVV10 potentials and edges of a bulk crystal in our DFT code, 2 runs (4 to 8 atoms): 5 to 6 s each on 16 vCPUs (AMD EPYC, Intel Xeon).", "HSE06 band edges of a bulk crystal in our DFT code, 2 runs (4 to 8 atoms): 6 to 10 s each on 16 vCPUs (AMD EPYC).", "r²SCAN+rVV10 relaxation of a slab in our DFT code, 3 runs (72 to 180 atoms): 40 to 463 s each on 16 vCPUs (Intel Xeon).", "r²SCAN+rVV10 single point of a slab in our DFT code, 3 runs (72 to 180 atoms): 107 to 287 s each on 16 vCPUs (Intel Xeon)."]}